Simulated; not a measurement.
{"series": "Ordered monolayers: R–COOH → RCOO* + ½ H₂; bare Au(111); 2.75 molecules per nm²", "what_changes": "the tail", "about": "These values are gathered from the members' own records, and the series may have further members that aren't given here. A pair of members is compared in the methods that have both. The methods disagree on it if two put it in opposite orders, each by more than any stated margin, and it's otherwise too close to tell if one is within that margin. Signs are counted likewise. A percentage is null where the mean size is within the margin. Agreement between methods doesn't show that they're right.", "quantities": [{"quantity": "the energy of the equation, per molecule, in eV", "methods_and_checks": ["Plane-wave PAW DFT in VASP 6.6.1, at 0 K with no vibrations. rev-vdW-DF2 relaxed the structures, and r²SCAN+rVV10, optB88-vdW and BEEF-vdW are single points on those. These calculations missed our marks against measured monolayers, as their changes of work function are off by 69 to 87%, mostly too negative, and their energies are unchecked. A second, harder search of 55 random layers found a packing over 0.1 eV lower for 3 of them, by up to 0.3 eV (16%). It moved their changes of work function, which depend strongly on the packing, by about 0.14 eV (12%) on average, and by up to 1.6 eV."], "members": [{"member": "R = 1H,1H,2H,2H-perfluorohexyl", "rev-vdW-DF2": -0.11, "r²SCAN+rVV10": -0.31, "optB88-vdW": -0.41, "BEEF-vdW": 0.1}, {"member": "R = pentafluorophenyl", "rev-vdW-DF2": 0.01, "r²SCAN+rVV10": -0.16, "optB88-vdW": -0.23, "BEEF-vdW": 0.28}, {"member": "R = 1H,1H,2H,2H-perfluorodecyl", "rev-vdW-DF2": -0.31, "r²SCAN+rVV10": -0.6, "optB88-vdW": -0.84, "BEEF-vdW": -0.21}], "agreement": {"margin": 0.1, "all methods": {"on_each_member's_sign": {"agree": 1, "disagree": 1, "too_close_to_tell": 1}, "on_each_pair's_order": {"agree": 3, "disagree": 0}}, "r²SCAN+rVV10 against rev-vdW-DF2": {"on_each_member's_sign": {"agree": 2, "disagree": 0, "too_close_to_tell": 1}, "on_each_pair's_order": {"agree": 3, "disagree": 0}, "mean_difference": -0.22, "mean_absolute_difference_as_percent_of_the_mean_size": 153.5, "mean_absolute_difference_in_changes_between_members_as_percent_of_their_mean_size": 37.5}, "optB88-vdW against rev-vdW-DF2": {"on_each_member's_sign": {"agree": 2, "disagree": 0, "too_close_to_tell": 1}, "on_each_pair's_order": {"agree": 3, "disagree": 0}, "mean_difference": -0.357, "mean_absolute_difference_as_percent_of_the_mean_size": 248.8, "mean_absolute_difference_in_changes_between_members_as_percent_of_their_mean_size": 90.6}, "BEEF-vdW against rev-vdW-DF2": {"on_each_member's_sign": {"agree": 1, "disagree": 0, "too_close_to_tell": 2}, "on_each_pair's_order": {"agree": 3, "disagree": 0}, "mean_difference": 0.193, "mean_absolute_difference_as_percent_of_the_mean_size": 134.9, "mean_absolute_difference_in_changes_between_members_as_percent_of_their_mean_size": 53.1}}}, {"quantity": "the change of work function, in eV", "methods_and_checks": ["Plane-wave PAW DFT in VASP 6.6.1, at 0 K with no vibrations. rev-vdW-DF2 relaxed the structures, and r²SCAN+rVV10, optB88-vdW and BEEF-vdW are single points on those. These calculations missed our marks against measured monolayers, as their changes of work function are off by 69 to 87%, mostly too negative, and their energies are unchecked. A second, harder search of 55 random layers found a packing over 0.1 eV lower for 3 of them, by up to 0.3 eV (16%). It moved their changes of work function, which depend strongly on the packing, by about 0.14 eV (12%) on average, and by up to 1.6 eV."], "members": [{"member": "R = 1H,1H,2H,2H-perfluorohexyl", "rev-vdW-DF2": 0.07, "r²SCAN+rVV10": 0.18, "optB88-vdW": 0.11, "BEEF-vdW": 0.28}, {"member": "R = pentafluorophenyl", "rev-vdW-DF2": 0.55, "r²SCAN+rVV10": 0.65, "optB88-vdW": 0.61, "BEEF-vdW": 0.76}, {"member": "R = 1H,1H,2H,2H-perfluorodecyl", "rev-vdW-DF2": 0.2, "r²SCAN+rVV10": 0.31, "optB88-vdW": 0.25, "BEEF-vdW": 0.42}], "agreement": {"margin": 0.3, "all methods": {"on_each_member's_sign": {"agree": 1, "disagree": 0, "too_close_to_tell": 2}, "on_each_pair's_order": {"agree": 2, "disagree": 0, "too_close_to_tell": 1}}, "r²SCAN+rVV10 against rev-vdW-DF2": {"on_each_member's_sign": {"agree": 1, "disagree": 0, "too_close_to_tell": 2}, "on_each_pair's_order": {"agree": 2, "disagree": 0, "too_close_to_tell": 1}, "mean_difference": 0.107, "mean_absolute_difference_as_percent_of_the_mean_size": null, "mean_absolute_difference_in_changes_between_members_as_percent_of_their_mean_size": 2.1}, "optB88-vdW against rev-vdW-DF2": {"on_each_member's_sign": {"agree": 1, "disagree": 0, "too_close_to_tell": 2}, "on_each_pair's_order": {"agree": 2, "disagree": 0, "too_close_to_tell": 1}, "mean_difference": 0.05, "mean_absolute_difference_as_percent_of_the_mean_size": null, "mean_absolute_difference_in_changes_between_members_as_percent_of_their_mean_size": 4.2}, "BEEF-vdW against rev-vdW-DF2": {"on_each_member's_sign": {"agree": 1, "disagree": 0, "too_close_to_tell": 2}, "on_each_pair's_order": {"agree": 2, "disagree": 0, "too_close_to_tell": 1}, "mean_difference": 0.213, "mean_absolute_difference_as_percent_of_the_mean_size": null, "mean_absolute_difference_in_changes_between_members_as_percent_of_their_mean_size": 2.1}}}]}